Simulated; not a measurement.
{"reaction": "Nb((CH3)3CN)(N(CH3)2)3 + HCl → Nb((CH3)3CN)(N(CH3)2)2Cl + HN(CH3)2", "what": "Protolysis in the gas: the Cl of HCl takes the place of N(CH3)2 on Nb, and that leaves with its H.", "abbreviations": {"(CH3)3CN": "tert-butylimido, bound by N"}, "about": "One reaction of two uncharged molecules in the gas. The first is a precursor for atomic layer or chemical vapour deposition, a fragment of one or the product of its earlier exchanges, and the other a co-reactant, etchant, by-product or radical that it may meet. Such reactions run where doses overlap, and are only analogues of those on a surface. The reaction was listed by rule, so the same pair may react faster in another way, and its molecules may never have been made. Each is taken as a monomer, though some, such as BH3 and many of Al's, dimerise. Formulas show which atoms are joined, and no multiple bonds.", "method": {"program": "PySCF 2.15.1, in Gaussian basis sets with density fitting. Elements beyond Kr have scalar-relativistic core potentials, and lighter ones no relativity.", "search": "The learned potential OrbMol-v2 searched each molecule's shapes, conformers and spins. It sought the path from random guesses with the bonds half made, and by drawing the free molecules together, and followed each saddle down on both sides. Isomers of one complex are taken to interconvert freely.", "structures": "The lowest few forms of each molecule and the lowest path's saddles were relaxed in ωB97X-D3(BJ), in def2-TZVP with def2-SVP on C and H. So were that path's intermediates, and the reactants' complex and the deepest one where the potential binds them by over 34 kJ/mol, in one whole spin. That functional also gave the harmonic vibrations (by finite differences), the dipoles, the Mayer bond orders and the Hirshfeld charges, whose free atoms are spherical, spin-restricted Hartree–Fock ones.", "energies": "Single points on those structures in def2-TZVPD, with no counterpoise correction. ωB97M-V is the main method, and each molecule has the spin that is lowest in it. Open shells are unrestricted, and so is a singlet saddle, pair's complex or molecule with a partly filled d shell, where ωB97X-D3(BJ) finds that lower. Those states were tested for stability only in that functional, from which the others start. The d⁰ molecules of Cr, Ru and Os were tested too, unless a doubt says otherwise, but are taken as open shells only where all four functionals prefer that by 8 kJ/mol or more, since exact exchange favours it. Other singlet molecules are restricted and untested. r²SCAN has no exact exchange, and usually puts barriers too low. Spin–orbit coupling is left out, but for the levels of free O, OH and halogen atoms, which are from separate first-order PBE0 runs in our DFT code.", "thermal_terms": "Ideal gases at 1 bar, of rigid rotors with unscaled harmonic vibrations, each in one conformer. The entropy of modes under about 100 cm⁻¹ is damped by Grimme's formula. All the methods share these terms.", "rates": "Transition-state theory from the free reactants over each saddle, with Eckart's tunnelling. That is in series with their meeting, as hard spheres 5 Å across, and with the products' parting, by detailed balance with such a meeting (or for a single product, with its falling apart at kT/h). They're forward rates, in the limit of high pressure, with any complex in a steady state. An error of 10 kJ/mol changes one eightfold at 300 °C. The shared entropies' error can be tenfold too, and isn't in the spread."}, "known_errors": ["Against measurements on small molecules, ωB97M-V missed three of our five marks. Its reaction enthalpies are off by 7 kJ/mol on average (8%) in 27 cases with no transition metal, which passed, and by 20 (24%) in 14 with one, which missed. Its 16 rates of abstraction are off threefold on average, which passed. Its 12 other rates are off twentyfold, and their changes between like cases by 106%, which missed. The worst are its only two of transition metals: Ti(NMe2)4 with NH3 is ten million times too slow, for no known reason, and Fe(CO)4 with H2, which changes spin, 20,000 times too fast. Its 20 activation energies are off by 7 kJ/mol (42%), which missed. In that order CCSD(T), which lacks that Ti case, is off by 6%, 16%, elevenfold, eightfold and 21%. Four more cases have no calculated rate. Nearly all the rates are of silanes and germanes, and none is of Mo, W, Ru, Rh or Ir, nor of an exchange between centres, a silylation, an addition to an oxo or a transfer of O.", "In 47 random cases with a rate, most of them small, a separate search from other random starts gave one over ten times higher in 1 (2%), by 300,000 times, and over ten times lower in 2.", "DFT refines only the potential's lowest saddle for a stage, unless that fails. "], "molecules": {"Nb((CH3)3CN)(N(CH3)2)3": {"spin": "singlet", "reacting_bonds": ["Nb–N 2.00 Å, order 0.85"], "charges_e": ["Nb +0.78"], "dipole_D": 0.88, "symmetry_number": 3}, "HCl": {"spin": "singlet", "reacting_bonds": ["H–Cl 1.28 Å, order 0.99"], "dipole_D": 1.26, "symmetry_number": 1}, "Nb((CH3)3CN)(N(CH3)2)2Cl": {"spin": "singlet", "reacting_bonds": ["Nb–Cl 2.36 Å, order 0.91"], "charges_e": ["Nb +0.74"], "dipole_D": 3.22, "symmetry_number": 1}, "HN(CH3)2": {"spin": "singlet", "reacting_bonds": ["H–N 1.01 Å, order 0.98"], "dipole_D": 1.07, "symmetry_number": 1}}, "reaction_enthalpy_at_298_K_kJ_mol": {"ωB97M-V": -98.2, "PW6B95-D3(BJ)": -100.7, "PBE0-D3(BJ)": -101.0, "r²SCAN-D4": -101.6, "range": "3.4 kJ/mol, 3% of their mean size", "signs": "agree"}, "of_which_zero_point_kJ_mol": 15.3, "reaction_entropy_at_298_K_J_mol_K": 33.6, "ωB97M-V_reaction_free_energy_at_1_bar_kJ_mol": {"100 °C": -110.9, "200 °C": -114.3, "300 °C": -117.5, "400 °C": -120.6}, "paths": [{"whole_spin": "singlet", "tries": 76, "path": "The lowest found. A lower one may exist.", "stages": [{"no_barrier": "On the potential the free reactants can fall together into the products' complex with no barrier. ωB97X-D3(BJ) single points at 21 places on that approach, from +5 to -185 kJ/mol over those molecules in their lowest spins, show none over 4 kJ/mol, though one between two of them wouldn't show, and that functional and basis tend to bind more than ωB97M-V does."}], "lowest_complexes_found": [{"what": "the products' complex", "enthalpy_over_the_free_reactants_at_298_K_kJ_mol": {"ωB97M-V": -156.5, "PW6B95-D3(BJ)": -154.0, "PBE0-D3(BJ)": -154.1, "r²SCAN-D4": -154.4, "range": "2.5 kJ/mol, 2% of their mean size", "signs": "agree"}, "entropy_at_298_K_J_mol_K": -151.8, "parting": ["Nb–N 2.41 Å, order 0.34", "H–Cl 2.63 Å, order 0.00"], "forming": ["Nb–Cl 2.46 Å, order 0.83", "H–N 1.02 Å, order 0.94"], "charge_on_the_first_reactants_atoms_e": 0.21}]}], "rates": {"no_saddle": "The methods enter only by the reaction's free energy, so their agreement says nothing of the rate's error.", "°C": [100, 200, 300, 400], "log10_rate_constant_cm3_per_molecule_and_s": {"hard spheres": [-9.4, -9.4, -9.3, -9.3]}, "ωB97M-V_log10_chance_per_collision": [0.0, 0.0, 0.0, 0.0], "ωB97M-V_limited_at_300_°C_by": "the reactants' meeting, so this is only a ceiling, and the need to line up can make the real rate far lower"}, "run_times": ["search over shapes, conformers and spins, with the learned potential OrbMol-v2, 2 runs (34 to 42 atoms): 142 to 233 s each on 16 vCPUs (AMD EPYC).", "ωB97X-D3(BJ) relaxations and vibrations, and single points in four functionals, in PySCF (42 atoms): 8,097 s on 32 vCPUs (AMD EPYC).", "search over shapes, conformers and spins, with the learned potential OrbMol-v2, 2 runs (2 to 10 atoms): 10 to 25 s each on 4 vCPUs (AMD EPYC).", "ωB97X-D3(BJ) relaxations and vibrations, and single points in four functionals, in PySCF, 2 runs (2 to 10 atoms): 8 to 95 s each on 4 vCPUs (AMD EPYC).", "ωB97X-D3(BJ) relaxations and vibrations, and single points in four functionals, in PySCF (34 atoms): 5,199 s on 16 vCPUs (AMD EPYC).", "search for a reaction's path, with the learned potential OrbMol-v2 (44 atoms): 2,069 s on 16 vCPUs (Intel Xeon).", "ωB97X-D3(BJ) single points along a path, in PySCF (44 atoms): 1,401 s on 32 vCPUs (AMD EPYC).", "ωB97X-D3(BJ) relaxation of a complex, its vibrations, and single points in four functionals, in PySCF (44 atoms): 10,188 s on 32 vCPUs (AMD EPYC)."]}